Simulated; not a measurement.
{"formula": "Cs2Zr(AsO4)2", "space_group": "P-3", "property": "orbital make-up of the electronic states", "method": {"name": "r²SCAN, with Löwdin's projections of the states", "program": "our DFT code", "known_error": "In our tests on 61 crystals, our DFT code and VASP agreed within 0.05 eV on a centre and 1 point on a share nine times in ten, but another choice of orbitals often changes a share by 10 to 60% of itself, and typically moves a centre by 0.1 eV, or by 0.3 for an early metal's d and 0.7 for a metal's p."}, "notes": ["Our DFT code projects the states on free atoms' orbitals, made orthogonal by Löwdin's method, and our own script averages over energy, so counts and shares are approximate.", "A shell's centre is the mean energy of the middle 80% of its filled states, over all its element's atoms, and its marks are the means around their 10% and 90% points. Its count includes its share of the bonds, so a formally empty shell has one too.", "What a shell has below the lowest energy that is counted, as in the 2s bands of N, O and F, is left out, so its count can be short.", "Energies are from the valence-band top, and states are counted down to −12 eV, or −17 for Cs 5p and As 4s. A shell may have gaps between its marks, so its centre is a mean and needn't be a level. Weight in a distant band can pull a mark far out, and the centre too.", "The shares of the highest filled and the lowest empty state are means over any states that are degenerate with them. Those within 0.3 eV can differ, since a flatter band nearby can outweigh that state.", "The rest of the states lies in shells that aren't named, such as most elements' outer s, or in no orbital, as between the atoms. At the lowest empty state it is so large that the named shells are a poor description. Most metals' empty p shells aren't projected on, so their neighbours' counts and shares take in part of that weight.", "The empty d shell of Cs isn't projected on, so the other atoms' shares take in part of that weight.", "These states are calculated without spin–orbit coupling, which would split Cs 5p.", "The remaining notes are on the crystal's structure and ground state.", "The gap in r²SCAN is typically 20 to 30% too narrow, by our tests."], "structure": {"cell": {"a": 5.496, "c": 9.89}, "sites": [["Cs", "2d", "1/3", "2/3", 0.3512], ["Zr", "1a", 0, 0, 0], ["As", "2d", "1/3", "2/3", 0.8222], ["O", "2d", "1/3", "2/3", 0.654], ["O", "6g", 0.0886, 0.3449, 0.8784]], "relaxed_in": "r²SCAN", "starting_structure": "a guess, made by putting other elements into another crystal's structure, and relaxing or resizing it with learned potentials"}, "values": {"filled_shells": {"Cs 5p": {"electrons_per_atom": 6.0, "centre_eV": -6.0, "lower_mark_eV": -6.2, "upper_mark_eV": -5.1}, "Zr 4d": {"electrons_per_atom": 1.7, "centre_eV": -3.13, "lower_mark_eV": -6.6, "upper_mark_eV": -1.2}, "As 4s": {"electrons_per_atom": 0.5, "centre_eV": -7.88, "lower_mark_eV": -8.2, "upper_mark_eV": -6.9}, "As 4p": {"electrons_per_atom": 1.2, "centre_eV": -4.17, "lower_mark_eV": -5.6, "upper_mark_eV": -2.1}, "O 2p": {"electrons_per_atom": 5.0, "centre_eV": -1.77, "lower_mark_eV": -5.3, "upper_mark_eV": -0.1}}, "shares_within_0.3_eV_of_the_valence_band_top_percent": {"O 2p": 96, "Zr 4d": 1, "the rest": 3}, "shares_within_0.3_eV_of_the_conduction_band_bottom_percent": {"Zr 4d": 53, "As 4s": 14, "O 2p": 14, "As 4p": 3, "the rest": 16}, "shares_of_the_highest_filled_state_percent": {"O 2p": 96, "the rest": 4}, "shares_of_the_lowest_empty_state_percent": {"Zr 4d": 11, "O 2p": 10, "As 4s": 9, "As 4p": 3, "the rest": 67}}, "ground_state": {"method": "r²SCAN", "program": "our DFT code", "energy_above_hull_meV_per_atom": 0, "magnetic_order": "none"}, "notes_on_the_results": {"notes": ["The highest energy at which Cs 5p holds most of the states is −5.68 eV, and the next band begins 0.50 eV above that."]}, "run_times": {"this_property": ["Our DFT code, r²SCAN single point with density of states (13 atoms, 108 k-points, 864-point k-mesh for the density of states): 14 s on 16 vCPUs (AMD EPYC)."]}}